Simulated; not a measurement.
{"reaction": "Pt(CH3)2(CO) + SiH2Cl2 → Pt(SiH2Cl)(CH3)2Cl(CO)", "what": "Oxidative addition in the gas: the metal inserts into the Si–Cl bond of SiH2Cl2.", "about": "One reaction of two uncharged molecules in the gas. The first is a precursor for atomic layer or chemical vapour deposition, a fragment of one or the product of its earlier exchanges, and the other a co-reactant, etchant, by-product or radical that it may meet. Such reactions run where doses overlap, and are only analogues of those on a surface. The reaction was listed by rule, so the same pair may react faster in another way, and its molecules may never have been made. Each is taken as a monomer, though some, such as BH3 and many of Al's, dimerise. Formulas show which atoms are joined, and no multiple bonds.", "method": {"program": "PySCF 2.15.1, in Gaussian basis sets with density fitting. Elements beyond Kr have scalar-relativistic core potentials, and lighter ones no relativity.", "search": "The learned potential OrbMol-v2 searched each molecule's shapes, conformers and spins. It sought the path from random guesses with the bonds half made, and by drawing the free molecules together, and followed each saddle down on both sides. Isomers of one complex are taken to interconvert freely.", "structures": "The lowest few forms of each molecule and the lowest path's saddles were relaxed in ωB97X-D3(BJ), in def2-TZVP with def2-SVP on C and H. So were that path's intermediates, and the reactants' complex and the deepest one where the potential binds them by over 34 kJ/mol, in one whole spin. That functional also gave the harmonic vibrations (by finite differences), the dipoles, the Mayer bond orders and the Hirshfeld charges, whose free atoms are spherical, spin-restricted Hartree–Fock ones.", "energies": "Single points on those structures in def2-TZVPD, with no counterpoise correction. ωB97M-V is the main method, and each molecule has the spin that is lowest in it. Open shells are unrestricted, and so is a singlet saddle, pair's complex or molecule with a partly filled d shell, where ωB97X-D3(BJ) finds that lower. Those states were tested for stability only in that functional, from which the others start. The d⁰ molecules of Cr, Ru and Os were tested too, unless a doubt says otherwise, but are taken as open shells only where all four functionals prefer that by 8 kJ/mol or more, since exact exchange favours it. Other singlet molecules are restricted and untested. r²SCAN has no exact exchange, and usually puts barriers too low. Spin–orbit coupling is left out, but for the levels of free O, OH and halogen atoms, which are from separate first-order PBE0 runs in our DFT code.", "CCSD(T)": "On restricted Hartree–Fock orbitals with a frozen core, in def2-TZVPP, plus MP2's change on going to def2-QZVPP. It isn't extrapolated to a complete basis. Transition metals' outer s and p shells, and the d shells of Ga to Br and In to I, are correlated in these valence bases with no counterpoise correction, which overbinds their saddles and complexes (by up to 26 kJ/mol, or 39%, in a few tests in MP2).", "thermal_terms": "Ideal gases at 1 bar, of rigid rotors with unscaled harmonic vibrations, each in one conformer. The entropy of modes under about 100 cm⁻¹ is damped by Grimme's formula. All the methods share these terms.", "rates": "Transition-state theory from the free reactants over each saddle, with Eckart's tunnelling. That is in series with their meeting, as hard spheres 5 Å across, and with the products' parting, by detailed balance with such a meeting (or for a single product, with its falling apart at kT/h). They're forward rates, in the limit of high pressure, with any complex in a steady state. An error of 10 kJ/mol changes one eightfold at 300 °C. The shared entropies' error can be tenfold too, and isn't in the spread."}, "known_errors": ["Against measurements on small molecules, ωB97M-V missed three of our five marks. Its reaction enthalpies are off by 7 kJ/mol on average (8%) in 27 cases with no transition metal, which passed, and by 20 (24%) in 14 with one, which missed. Its 16 rates of abstraction are off threefold on average, which passed. Its 12 other rates are off twentyfold, and their changes between like cases by 106%, which missed. The worst are its only two of transition metals: Ti(NMe2)4 with NH3 is ten million times too slow, for no known reason, and Fe(CO)4 with H2, which changes spin, 20,000 times too fast. Its 20 activation energies are off by 7 kJ/mol (42%), which missed. In that order CCSD(T), which lacks that Ti case, is off by 6%, 16%, elevenfold, eightfold and 21%. Four more cases have no calculated rate. Nearly all the rates are of silanes and germanes, and none is of Mo, W, Ru, Rh or Ir, nor of an exchange between centres, a silylation, an addition to an oxo or a transfer of O.", "In 47 random cases with a rate, most of them small, a separate search from other random starts gave one over ten times higher in 1 (2%), by 300,000 times, and over ten times lower in 2.", "DFT refines only the potential's lowest saddle for a stage, unless that fails. "], "molecules": {"Pt(CH3)2(CO)": {"spin": "singlet", "charges_e": ["Pt +0.26"], "dipole_D": 0.63, "symmetry_number": 1}, "SiH2Cl2": {"spin": "singlet", "reacting_bonds": ["Si–Cl 2.04 Å, order 1.18"], "charges_e": ["Si +0.35"], "dipole_D": 1.23, "symmetry_number": 2}, "Pt(SiH2Cl)(CH3)2Cl(CO)": {"spin": "singlet", "reacting_bonds": ["Pt–Si 2.27 Å, order 0.93", "Pt–Cl 2.35 Å, order 0.74"], "charges_e": ["Pt +0.38"], "dipole_D": 3.89, "symmetry_number": 1}}, "the_parted_bond_in_the_product": "Si–Cl 3.84 Å, order 0.03", "reaction_enthalpy_at_298_K_kJ_mol": {"ωB97M-V": -43.3, "PW6B95-D3(BJ)": -34.0, "PBE0-D3(BJ)": -41.1, "r²SCAN-D4": -41.3, "CCSD(T)": -45.1, "range": "11.1 kJ/mol, 27% of their mean size", "signs": "agree"}, "of_which_zero_point_kJ_mol": 7.1, "reaction_entropy_at_298_K_J_mol_K": -176.7, "ωB97M-V_reaction_free_energy_at_1_bar_kJ_mol": {"100 °C": 23.1, "200 °C": 41.1, "300 °C": 59.0, "400 °C": 76.8}, "paths": [{"whole_spin": "singlet", "tries": 128, "path": "The lowest found. A lower one may exist.", "stages": [{"saddle_between": "the reactants' complex and the product, by descents on the potential, whose saddle is like this one", "imaginary_mode_cm-1": "79i", "enthalpy_over_the_free_reactants_at_298_K_kJ_mol": {"ωB97M-V": -20.7, "PW6B95-D3(BJ)": -22.4, "PBE0-D3(BJ)": -24.9, "r²SCAN-D4": -25.9, "CCSD(T)": -21.3, "range": "5.2 kJ/mol, 23% of their mean size", "signs": "agree"}, "of_which_zero_point_kJ_mol": 6.3, "entropy_at_298_K_J_mol_K": -191.2, "parting": ["Si–Cl 2.19 Å, order 0.87"], "forming": ["Pt–Si 2.56 Å, order 0.48", "Pt–Cl 2.46 Å, order 0.33"], "charge_on_the_first_reactants_atoms_e": 0.08, "structure_Å": "Pt 0.00 0.00 0.00; C -1.13 -1.08 1.33; H -1.87 -1.67 0.77; H -0.51 -1.77 1.92; H -1.69 -0.43 2.03; C -1.74 0.93 -0.51; H -2.51 0.81 0.27; H -2.12 0.47 -1.44; H -1.58 2.00 -0.69; C 0.96 1.00 -1.41; O 1.46 1.58 -2.25; Cl 1.12 2.74 1.33; Si 1.45 0.79 1.95; H 0.49 0.40 2.99; H 2.79 0.98 2.55; Cl 2.07 -1.02 0.87"}], "lowest_complexes_found": [{"what": "the reactants' complex", "enthalpy_over_the_free_reactants_at_298_K_kJ_mol": {"ωB97M-V": -90.1, "PW6B95-D3(BJ)": -80.3, "PBE0-D3(BJ)": -92.8, "r²SCAN-D4": -91.6, "range": "12.5 kJ/mol, 14% of their mean size", "signs": "agree"}, "entropy_at_298_K_J_mol_K": -176.0, "parting": ["Si–Cl 2.05 Å, order 1.17"], "forming": ["Pt–Si 2.31 Å, order 0.76", "Pt–Cl 3.33 Å, order 0.04"], "other_bonds_between_the_two": ["Pt–H 1.66 Å, order 0.51"], "charge_on_the_first_reactants_atoms_e": 0.1}]}], "rates": {"°C": [100, 200, 300, 400], "log10_rate_constant_cm3_per_molecule_and_s": {"ωB97M-V": [-13.5, -14.0, -14.2, -14.4], "PW6B95-D3(BJ)": [-13.3, -13.8, -14.1, -14.3], "PBE0-D3(BJ)": [-13.0, -13.5, -13.9, -14.1], "r²SCAN-D4": [-12.8, -13.4, -13.8, -14.0], "CCSD(T)": [-13.5, -13.9, -14.2, -14.3], "range": [0.7, 0.6, 0.4, 0.4]}, "ωB97M-V_log10_chance_per_collision": [-4.0, -4.5, -4.7, -4.9], "ωB97M-V_limited_at_300_°C_by": "a saddle", "ωB97M-V_tunnelling_factor_at_the_highest_saddle": [1.0, 1.0, 1.0, 1.0]}, "doubts": ["A single product has to lose its energy in collisions, so at a reactor's low pressure the rate can be far lower, or the product may fall apart in another way.", "Some of these results are doubtful; see the notes after them."], "notes_on_the_results": {"doubts": ["Its highest saddle lies below the free reactants in electronic energy, where transition-state theory overstates the rate. No barrier was sought on the way into the complex before it."]}, "run_times": ["search over shapes, conformers and spins, with the learned potential OrbMol-v2, 3 runs (5 to 16 atoms): 13 to 75 s each on 4 vCPUs (AMD EPYC, Intel Xeon).", "ωB97X-D3(BJ) relaxations and vibrations, and single points in four functionals, in PySCF, 2 runs (11 to 16 atoms): 239 to 3,360 s each on 8 vCPUs (AMD EPYC, Intel Xeon).", "ωB97X-D3(BJ) relaxations and vibrations, and single points in four functionals, in PySCF (5 atoms): 66 s on 4 vCPUs (AMD EPYC).", "search for a reaction's path, with the learned potential OrbMol-v2, 2 runs (16 atoms): 450 to 660 s each on 16 vCPUs (AMD EPYC).", "ωB97X-D3(BJ) saddle search and vibrations, and single points in four functionals, in PySCF (16 atoms): 1,173 s on 8 vCPUs (AMD EPYC).", "ωB97X-D3(BJ) relaxation of a complex, its vibrations, and single points in four functionals, in PySCF (16 atoms): 1,726 s on 8 vCPUs (AMD EPYC).", "CCSD(T) in a triple-zeta basis, and MP2 in that and a quadruple-zeta one, in PySCF, 2 runs (16 atoms): 4,887 to 5,330 s each on 32 vCPUs (AMD EPYC).", "CCSD(T) in a triple-zeta basis, and MP2 in that and a quadruple-zeta one, in PySCF (11 atoms): 671 s on 16 vCPUs (AMD EPYC).", "CCSD(T) in a triple-zeta basis, and MP2 in that and a quadruple-zeta one, in PySCF (5 atoms): 63 s on 4 vCPUs (AMD EPYC)."]}